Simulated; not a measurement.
{"series": "Wet etching by HF with HCl, with 3 further water molecules: Si–SiH₃, with H or SiH₃ on the centre", "what_changes": "the number of SiH₃ groups on the centre", "about": "These values are gathered from the members' own records, and the series may have further members that aren't given here. A pair of members is compared in the methods that have both. The methods disagree on it if two put it in opposite orders, each by more than any stated margin, and it's otherwise too close to tell if one is within that margin. Signs are counted likewise. A percentage is null where the mean size is within the margin. Agreement between methods doesn't show that they're right.", "quantities": [{"quantity": "the free-energy barrier at 25 °C, in kJ/mol, as the largest rise from the separate reactants, their complex or an intermediate", "methods_and_checks": ["Each cluster is a free molecule, whose name gives the bond that breaks after a dash, or as atoms 1 and 2 of its SMILES, and one step's rate isn't a film's etch rate. The functionals' values are def2-TZVPD single points by PySCF 2.15.1, in SMD water unless another continuum is named, on B3LYP-D4's structures, which a learned potential proposed, and with B3LYP-D4's vibrations. Any CCSD(T) is Psi4 1.11's DLPNO, with MP2's correction to the basis limit and ωB97M-V's solvation. The separate reactants are the cluster alone, and the etchant with its waters, each at 1 mol/L but for water, which is pure. Every method's barrier is along the path whose top is the lowest found by ωB97M-V, though it may start from a minimum beside that path, and every method's highest free energy is on that same path, which needn't be the lowest by the other methods. These calculations missed their check against measurements. ωB97M-V's barriers are 13 kJ/mol (17%) off on average for molecules in water, and order 49 of 53 clearly different pairs rightly, but its differences are about as far off as the measured ones are large. Against films' etch rates it's 27 kJ/mol (30%) off for Si, Ge and their compounds, and 44 (54%) too low for metals' oxides. It orders only 24 of 35 clear pairs of films rightly, and wrongly makes nitride faster than silica in dilute HF, and Ge slower than Si in H₂O₂.", "The etchant's parts start together, and the cost of bringing them together from a dilute bath is left out."], "members": [{"member": "SiH₃–SiH₃", "note": "Direct. Its zero leaves out the coming together of Cl⁻, H₃O⁺ and HF from a dilute bath, whose free energy is +45 kJ/mol by ωB97M-V at 1 mol/L, from three waters round each.", "ωB97M-V": 114.4, "PBE0-D3(BJ)": 116.9, "r²SCAN-D4": 114.3, "LC-ωPBE-D3(BJ)": 123.8, "CCSD(T)": 118.5, "ωB97M-V in C-PCM": 121.9}, {"member": "SiH₂(SiH₃)–SiH₃", "note": "Direct. Its zero leaves out the coming together of Cl⁻, H₃O⁺ and HF from a dilute bath, whose free energy is +45 kJ/mol by ωB97M-V at 1 mol/L, from three waters round each. Its record lists a doubt.", "ωB97M-V": 132.5, "PBE0-D3(BJ)": 135.5, "r²SCAN-D4": 133.1, "LC-ωPBE-D3(BJ)": 145.0, "CCSD(T)": 143.9, "ωB97M-V in C-PCM": 145.7}, {"member": "SiH(SiH₃)₂–SiH₃", "note": "Direct. Its zero leaves out the coming together of Cl⁻, H₃O⁺ and HF from a dilute bath, whose free energy is +45 kJ/mol by ωB97M-V at 1 mol/L, from three waters round each.", "ωB97M-V": 129.5, "PBE0-D3(BJ)": 133.8, "r²SCAN-D4": 131.5, "LC-ωPBE-D3(BJ)": 142.0, "CCSD(T)": 138.3, "ωB97M-V in C-PCM": 142.2}], "agreement": {"margin": 4.0, "all methods": {"on_each_member's_sign": {"agree": 3, "disagree": 0}, "on_each_pair's_order": {"agree": 2, "disagree": 0, "too_close_to_tell": 1}}, "PBE0-D3(BJ) against ωB97M-V": {"on_each_member's_sign": {"agree": 3, "disagree": 0}, "on_each_pair's_order": {"agree": 2, "disagree": 0, "too_close_to_tell": 1}, "mean_difference": 3.27, "mean_absolute_difference_as_percent_of_the_mean_size": 2.6, "mean_absolute_difference_in_changes_between_members_as_percent_of_their_mean_size": 9.9}, "r²SCAN-D4 against ωB97M-V": {"on_each_member's_sign": {"agree": 3, "disagree": 0}, "on_each_pair's_order": {"agree": 2, "disagree": 0, "too_close_to_tell": 1}, "mean_difference": 0.833, "mean_absolute_difference_as_percent_of_the_mean_size": 0.7, "mean_absolute_difference_in_changes_between_members_as_percent_of_their_mean_size": 11.6}, "LC-ωPBE-D3(BJ) against ωB97M-V": {"on_each_member's_sign": {"agree": 3, "disagree": 0}, "on_each_pair's_order": {"agree": 2, "disagree": 0, "too_close_to_tell": 1}, "mean_difference": 11.5, "mean_absolute_difference_as_percent_of_the_mean_size": 9.1, "mean_absolute_difference_in_changes_between_members_as_percent_of_their_mean_size": 17.1}, "CCSD(T) against ωB97M-V": {"on_each_member's_sign": {"agree": 3, "disagree": 0}, "on_each_pair's_order": {"agree": 2, "disagree": 0, "too_close_to_tell": 1}, "mean_difference": 8.1, "mean_absolute_difference_as_percent_of_the_mean_size": 6.5, "mean_absolute_difference_in_changes_between_members_as_percent_of_their_mean_size": 40.3}, "ωB97M-V in C-PCM against ωB97M-V": {"on_each_member's_sign": {"agree": 3, "disagree": 0}, "on_each_pair's_order": {"agree": 2, "disagree": 0, "too_close_to_tell": 1}, "mean_difference": 11.1, "mean_absolute_difference_as_percent_of_the_mean_size": 8.9, "mean_absolute_difference_in_changes_between_members_as_percent_of_their_mean_size": 31.5}}}, {"quantity": "the path's highest free energy above the separate reactants at 25 °C, in kJ/mol", "methods_and_checks": ["Each cluster is a free molecule, whose name gives the bond that breaks after a dash, or as atoms 1 and 2 of its SMILES, and one step's rate isn't a film's etch rate. The functionals' values are def2-TZVPD single points by PySCF 2.15.1, in SMD water unless another continuum is named, on B3LYP-D4's structures, which a learned potential proposed, and with B3LYP-D4's vibrations. Any CCSD(T) is Psi4 1.11's DLPNO, with MP2's correction to the basis limit and ωB97M-V's solvation. The separate reactants are the cluster alone, and the etchant with its waters, each at 1 mol/L but for water, which is pure. Every method's barrier is along the path whose top is the lowest found by ωB97M-V, though it may start from a minimum beside that path, and every method's highest free energy is on that same path, which needn't be the lowest by the other methods. These calculations missed their check against measurements. ωB97M-V's barriers are 13 kJ/mol (17%) off on average for molecules in water, and order 49 of 53 clearly different pairs rightly, but its differences are about as far off as the measured ones are large. Against films' etch rates it's 27 kJ/mol (30%) off for Si, Ge and their compounds, and 44 (54%) too low for metals' oxides. It orders only 24 of 35 clear pairs of films rightly, and wrongly makes nitride faster than silica in dilute HF, and Ge slower than Si in H₂O₂.", "The etchant's parts start together, and the cost of bringing them together from a dilute bath is left out."], "members": [{"member": "SiH₃–SiH₃", "ωB97M-V": 114.4, "PBE0-D3(BJ)": 116.9, "r²SCAN-D4": 114.3, "LC-ωPBE-D3(BJ)": 123.8, "CCSD(T)": 118.5, "ωB97M-V in C-PCM": 121.9}, {"member": "SiH₂(SiH₃)–SiH₃", "ωB97M-V": 132.5, "PBE0-D3(BJ)": 135.5, "r²SCAN-D4": 133.1, "LC-ωPBE-D3(BJ)": 145.0, "CCSD(T)": 143.9, "ωB97M-V in C-PCM": 145.7}, {"member": "SiH(SiH₃)₂–SiH₃", "ωB97M-V": 129.5, "PBE0-D3(BJ)": 133.8, "r²SCAN-D4": 131.5, "LC-ωPBE-D3(BJ)": 142.0, "CCSD(T)": 138.3, "ωB97M-V in C-PCM": 142.2}], "agreement": {"margin": 4.0, "all methods": {"on_each_member's_sign": {"agree": 3, "disagree": 0}, "on_each_pair's_order": {"agree": 2, "disagree": 0, "too_close_to_tell": 1}}, "PBE0-D3(BJ) against ωB97M-V": {"on_each_member's_sign": {"agree": 3, "disagree": 0}, "on_each_pair's_order": {"agree": 2, "disagree": 0, "too_close_to_tell": 1}, "mean_difference": 3.27, "mean_absolute_difference_as_percent_of_the_mean_size": 2.6, "mean_absolute_difference_in_changes_between_members_as_percent_of_their_mean_size": 9.9}, "r²SCAN-D4 against ωB97M-V": {"on_each_member's_sign": {"agree": 3, "disagree": 0}, "on_each_pair's_order": {"agree": 2, "disagree": 0, "too_close_to_tell": 1}, "mean_difference": 0.833, "mean_absolute_difference_as_percent_of_the_mean_size": 0.7, "mean_absolute_difference_in_changes_between_members_as_percent_of_their_mean_size": 11.6}, "LC-ωPBE-D3(BJ) against ωB97M-V": {"on_each_member's_sign": {"agree": 3, "disagree": 0}, "on_each_pair's_order": {"agree": 2, "disagree": 0, "too_close_to_tell": 1}, "mean_difference": 11.5, "mean_absolute_difference_as_percent_of_the_mean_size": 9.1, "mean_absolute_difference_in_changes_between_members_as_percent_of_their_mean_size": 17.1}, "CCSD(T) against ωB97M-V": {"on_each_member's_sign": {"agree": 3, "disagree": 0}, "on_each_pair's_order": {"agree": 2, "disagree": 0, "too_close_to_tell": 1}, "mean_difference": 8.1, "mean_absolute_difference_as_percent_of_the_mean_size": 6.5, "mean_absolute_difference_in_changes_between_members_as_percent_of_their_mean_size": 40.3}, "ωB97M-V in C-PCM against ωB97M-V": {"on_each_member's_sign": {"agree": 3, "disagree": 0}, "on_each_pair's_order": {"agree": 2, "disagree": 0, "too_close_to_tell": 1}, "mean_difference": 11.1, "mean_absolute_difference_as_percent_of_the_mean_size": 8.9, "mean_absolute_difference_in_changes_between_members_as_percent_of_their_mean_size": 31.5}}}]}